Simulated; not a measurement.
{"material": "Fm-3m ScAs(100) on Pbcn CaNb₂O₆(100)", "family": "metals on semiconductors and insulators", "design": {"substrate": "CaNb2O6", "film": "ScAs", "fit": 1}, "method": "One abrupt interface between two stoichiometric slabs in vacuum, at 0 K, with the film strained to the substrate. Indices are on the axes of each space group's standard setting. Each crystal was relaxed beforehand in r²SCAN+rVV10 in VASP. The learned potential PET-MAD ranked its faces and endings, and with D3 chose the arrangement, and but for magnetic metals and some other magnets set the film's thinning and inner displacements and each slab's far face, which DFT holds as they are. r²SCAN+rVV10 in our DFT code (PAW, 480 eV, dipole correction) relaxed up to 6 Å on each side of the interface, and the same atoms of each slab alone, for up to three pairs of endings. The values are those of the pair with the highest work of separation less the cost of its two cuts, which is the potential's less what the bare slabs gain in DFT. Band edges are those of the unstrained bulk crystals in HSE06, plus any spin–orbit shift from r²SCAN in VASP, lined up by the atoms' potentials in each slab's middle, and followed to the interface along any field there.", "check_against_measurements": {"summary": "The barriers were compared with published measurements on 249 pairs, whatever face was measured and with a pair's two barriers related by its measured gap, and were 0.45 eV off for electrons and 0.53 for holes (root mean square), with the largest misses on wide gaps. Their differences between two substrates under one metal beat predicting none, though for electrons only narrowly without the gaps of over 5 eV, but those between two metals on one substrate didn't: they were 0.44 eV off against 0.38, though 70% of those measured at 0.2 eV or more had the right sign. The works were compared with those of 62 pairs, mostly from liquid drops on ceramics or glass and then raised by 28% (the median by which the solid metals' calculated surface energies exceed their liquids' measured surface tensions), and were 0.76 J/m² too high on average, most of all on nitrides, SiC and diamond, and their differences were worse than predicting none (1.04 against 0.54 J/m²). The dipole is unchecked. Where two metals' barriers were calculated to differ by 0.65 eV or more, the measured difference was typically a third of that, so a ranking of metals is the calculation's, and may not hold in real contacts. The 25 electron barriers that were calculated at 0.6 eV or less, with 1.5 eV or more for holes, were 0.5 eV too low on average. About a fifth of the library was added after this comparison: most of its magnets, ordered alloys and semimetals, every crystal of over 24 atoms, and those with Pr, Nd or a noble gas. Eleven electron barriers with those metals, seven of them Cr's, were then 0.77 eV off, or 0.43 without Cr on BN, which was 2.2 eV too low. Three more were stopped unfinished.", "properties": {"electron barrier": {"bar": "missed, with an error in a change of substrate of 0.63 eV, against a bar of 0.40 and 1.31 for predicting no change", "least_change_taken_as_resolved": "0.65 eV"}, "hole barrier": {"bar": "missed, with an error in a change of substrate of 0.80 eV, against a bar of 0.40 and 1.71 for predicting no change", "least_change_taken_as_resolved": "0.8 eV"}}, "failed": {"a barrier's change between two metals on one substrate": "an error of 0.44 eV, against a bar of 0.40 and 0.38 for predicting no change", "work of separation": "an error in a change of 1.04 J/m², against a bar of 0.45 and 0.54 for predicting no change"}}, "known_limit": "Against measurements of liquid metals on crystals with a gap, this method's works of separation did worse than predicting no change. They are those of ideal, clean faces, and can be many times the measured ones, above all on diamond, SiC and nitrides.", "warnings": ["Only those faces of CaNb₂O₆ that have small cells were tried, so it may have one of lower energy.", "Nothing tests how far the two crystals would react in time, or whether this interface could be grown. Other faces, endings or oxygen contents can give very different values."], "caution": "Some of these results are doubtful; see the notes after them.", "substrate": {"formula": "CaNb2O6", "space_group": "Pbcn", "lattice_lengths_A": [14.981, 5.737, 5.206], "face": "(100)", "cells_in_the_ending": 1, "outer_planes_before_relaxing": "Ca, O₄ at 1.4 Å, Nb₂ at 2.5 Å (the cut goes through a plane of Ca₂, and leaves it partly filled, with Ca)", "on_the_relaxed_bare_face": "each element's outermost atom lies at a depth of 0.0 Å for Ca, 0.8 Å for O and 2.0 Å for Nb", "hse06_gap_eV": 5.28, "r2scan_rvv10_gap_without_spin_orbit_coupling_eV": 4.18, "spin_orbit_coupling_included": true, "bare_ionisation_energy_eV": 4.62, "bare_electron_affinity_eV": -0.66}, "film": {"formula": "ScAs", "space_group": "Fm-3m", "lattice_lengths_A": [5.47, 5.47, 5.47], "face": "(100)", "cells_in_the_ending": 1, "outer_planes_before_relaxing": "ScAs, ScAs at 2.7 Å", "on_the_relaxed_bare_face": "each element's outermost atom lies at a depth of 0.0 Å for As and 0.2 Å for Sc", "note": "The lattice lengths are the unstrained crystal's, and the bare levels the strained film's.", "bare_work_function_eV": 4.34}, "fit": "2 cells of ScAs(100) on 1 of CaNb₂O₆(100), with [010] along [001], in 29.9 Å² and 74 atoms; the film is strained by +4.9% and −4.8% in the plane and +0.2% along its normal", "values": {"electron_barrier_eV": 1.82, "hole_barrier_eV": 3.47, "work_of_separation_J_per_m2": 0.48, "shortest_distance_across_A": 2.34, "interface_dipole_eV": 3.19}, "standard_errors": {}, "definitions": {"electron_barrier_eV": "The substrate's conduction edge less the Fermi level.", "hole_barrier_eV": "The Fermi level less the substrate's valence edge.", "work_of_separation_J_per_m2": "The energy to part the interface into two relaxed slabs, with the film still strained.", "shortest_distance_across_A": "The shortest distance between an atom of the substrate and one of the film.", "interface_dipole_eV": "How far joining raises the film's levels against the substrate's, from where a common vacuum level puts them."}, "search": ["the learned potential PET-MAD, with D3's dispersion, relaxed 32 placings, and has a work of separation of 0.67 J/m² for this one", "CaNb₂O₆ ends, before relaxing and in one cell of its face, in Ca, O₄ at 1.4 Å, Nb₂ at 2.5 Å (the cut goes through a plane of Ca₂, and leaves it partly filled, with Ca)", "ScAs ends, before relaxing and in one cell of its face, in ScAs, ScAs at 2.7 Å"], "other_endings": [], "bonding": "shortest distance across 2.34 Å (Sc–O, the film's atom first); contacts within 1.17 times their covalent radii and 0.7 Å of both atoms' shortest: Sc–O 3.3 per nm² at 2.34 Å, As–Ca 6.7 per nm² at 2.84–3.40 Å, Sc–Ca 3.3 per nm² at 3.28 Å", "structure": {"cell_A": [[5.206, 0.0, 0.0], [0.0, 5.737, 0.0], [0.0, 0.0, 48.0]], "symbols": "Ca O O O O Nb Nb O O O O Nb Nb O O O O Ca Ca O O O O Nb Nb O O O O Nb Nb O O O O Ca Ca O O O O Nb Nb O O O O Nb Nb O O O O Ca Sc As Sc As Sc As Sc As Sc As Sc As Sc As Sc As Sc As Sc As", "substrate_atoms": 54, "positions_from_the_learned_potential_A": [[3.98, 4.19, 6.52], [3.17, 2.34, 7.3], [0.58, 3.45, 7.44], [5.06, 0.3, 7.51], [2.55, 5.35, 7.61], [3.65, 1.12, 8.5], [1.05, 4.71, 8.61], [1.94, 0.84, 9.69], [4.55, 4.96, 9.74], [4.55, 2.09, 9.92], [1.95, 3.67, 9.96], [1.04, 1.8, 11.11], [3.65, 3.94, 11.11], [2.54, 2.48, 12.1], [5.15, 3.26, 12.1], [0.49, 0.54, 12.25], [3.09, 5.2, 12.25], [3.9, 1.29, 13.58], [1.3, 4.45, 13.58], [4.72, 5.2, 14.91], [2.11, 0.54, 14.91], [2.66, 3.26, 15.06], [0.06, 2.48, 15.06], [4.16, 3.94, 16.05], [1.56, 1.79, 16.05], [0.65, 3.66, 17.22], [3.25, 2.08, 17.22], [3.25, 4.95, 17.43], [0.65, 0.79, 17.43], [1.56, 4.66, 18.6], [4.16, 1.07, 18.6], [0.06, 5.35, 19.59], [2.66, 0.39, 19.59], [2.11, 3.41, 19.74], [4.72, 2.33, 19.74], [1.3, 1.58, 21.07], [3.9, 4.16, 21.07], [3.09, 2.33, 22.4], [0.49, 3.41, 22.4], [5.15, 0.39, 22.55], [2.54, 5.35, 22.55], [3.64, 1.05, 23.53], [1.04, 4.65, 23.53], [1.89, 0.74, 24.83], [4.55, 4.89, 24.6], [4.54, 1.94, 24.99], [1.92, 3.56, 24.88], [1.06, 1.76, 26.25], [3.66, 3.85, 25.93], [2.52, 2.56, 27.11], [0.01, 3.31, 26.91], [0.55, 0.8, 27.8], [3.23, 5.2, 26.99], [1.44, 4.5, 27.98], [0.38, 0.73, 41.29], [0.38, 3.6, 41.48], [0.38, 3.6, 38.67], [0.38, 0.73, 38.65], [0.39, 0.73, 35.93], [0.39, 3.59, 35.93], [0.39, 3.58, 33.22], [0.38, 0.74, 33.14], [0.3, 0.98, 29.97], [0.4, 3.66, 30.47], [2.99, 3.6, 41.29], [2.99, 0.73, 41.48], [2.99, 0.73, 38.67], [2.99, 3.59, 38.65], [2.99, 3.59, 35.93], [2.99, 0.73, 35.93], [2.98, 0.72, 33.16], [3.0, 3.59, 33.25], [3.03, 3.54, 30.7], [2.93, 0.7, 30.38]], "relaxed_positions_A": [[3.98, 4.19, 6.52], [3.17, 2.34, 7.3], [0.58, 3.45, 7.44], [5.06, 0.3, 7.51], [2.55, 5.35, 7.61], [3.65, 1.12, 8.5], [1.05, 4.71, 8.61], [1.94, 0.84, 9.69], [4.55, 4.96, 9.74], [4.55, 2.09, 9.92], [1.95, 3.67, 9.96], [1.04, 1.8, 11.11], [3.65, 3.94, 11.11], [2.54, 2.48, 12.1], [5.15, 3.26, 12.1], [0.49, 0.54, 12.25], [3.09, 5.2, 12.25], [3.9, 1.29, 13.58], [1.3, 4.45, 13.58], [4.72, 5.2, 14.91], [2.11, 0.54, 14.91], [2.66, 3.26, 15.06], [0.06, 2.48, 15.06], [4.16, 3.94, 16.05], [1.56, 1.79, 16.05], [0.65, 3.66, 17.22], [3.25, 2.08, 17.22], [3.25, 4.95, 17.43], [0.65, 0.79, 17.43], [1.56, 4.66, 18.6], [4.16, 1.07, 18.6], [0.06, 5.35, 19.59], [2.66, 0.39, 19.59], [2.11, 3.41, 19.74], [4.72, 2.33, 19.74], [1.3, 1.58, 21.07], [3.9, 4.16, 21.07], [3.09, 2.33, 22.4], [0.49, 3.41, 22.4], [5.15, 0.39, 22.55], [2.54, 5.35, 22.55], [3.63, 1.05, 23.54], [1.05, 4.65, 23.54], [1.9, 0.75, 24.81], [4.55, 4.89, 24.6], [4.55, 1.93, 24.99], [1.94, 3.57, 24.88], [1.05, 1.73, 26.27], [3.67, 3.84, 25.94], [2.53, 2.55, 27.11], [0.02, 3.31, 26.92], [0.56, 0.77, 27.79], [3.23, 5.2, 26.98], [1.45, 4.5, 28.0], [0.39, 0.72, 41.31], [0.39, 3.59, 41.5], [0.39, 3.59, 38.69], [0.39, 0.71, 38.67], [0.39, 0.71, 35.95], [0.39, 3.58, 35.95], [0.4, 3.58, 33.25], [0.38, 0.73, 33.15], [0.33, 0.91, 30.12], [0.4, 3.61, 30.49], [2.99, 3.59, 41.31], [2.99, 0.72, 41.5], [2.99, 0.72, 38.69], [2.99, 3.58, 38.67], [2.99, 3.58, 35.95], [2.99, 0.71, 35.95], [2.98, 0.7, 33.18], [3.0, 3.58, 33.27], [3.03, 3.54, 30.71], [2.95, 0.67, 30.38]], "largest_force_eV_per_A": 0.062}, "notes_on_the_results": {"warnings": ["CaNb₂O₆'s bare levels, and so the dipole, are those of its partly filled plane, and may be far from a real surface's. So may the line-up, where the crystals hardly bond.", "ScAs has few states at its Fermi level, which its faces, strain or doping can therefore move, and it's calculated without spin–orbit coupling."]}, "run_times": ["structure search with the learned potential PET-MAD and D3 (74 atoms): 145 s on 16 vCPUs (Intel Xeon).", "r²SCAN+rVV10 potentials and edges of a bulk crystal in our DFT code (36 atoms): 12 s on 16 vCPUs (AMD EPYC).", "HSE06 band edges of a bulk crystal in our DFT code (36 atoms): 21 s on 60 vCPUs (AMD EPYC).", "r²SCAN+rVV10 relaxation of a slab in our DFT code (74 atoms): 339 s on 16 vCPUs (AMD EPYC).", "r²SCAN+rVV10 single point of a slab in our DFT code (74 atoms): 138 s on 60 vCPUs (AMD EPYC).", "r²SCAN+rVV10 relaxation of a slab in our DFT code, 2 runs (20 to 54 atoms): 15 to 79 s each on 16 vCPUs (AMD EPYC, Intel Xeon).", "r²SCAN+rVV10 single point of a slab in our DFT code, 2 runs (20 to 54 atoms): 49 to 111 s each on 16 vCPUs (AMD EPYC)."]}